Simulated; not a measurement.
{"formula": "Y3GeO5(OH)3", "space_group": "P2_1/m", "property": "Bader charges", "method": {"name": "r²SCAN, with Bader's analysis of the density", "program": "our DFT code", "known_error": "In our tests on over 100 crystals, our DFT code's and VASP's mean charges of an element differed by 0.01 e in the median, and by about 0.3 e at most, in perchlorates, where our DFT code's match a calculation with all the electrons."}, "notes": ["A Bader charge is not an oxidation state: in a salt it's usually smaller, and in an alloy it also counts how the atoms share the space.", "Our own script averages the atoms' charges, and gives any maximum of the density on a bond between two like atoms of a non-metal or metalloid to those atoms.", "The remaining notes are on the crystal's structure and ground state.", "The gap in r²SCAN is typically 20 to 30% too narrow, by our tests."], "values": {"mean_charges_e": {"Y": 2.28, "Ge": 2.47, "O": -1.38, "H": 0.59}, "mean_basin_volumes_Å3": {"Y": 12.3, "Ge": 7.1, "O": 13.8, "H": 1.9}}, "structure": {"cell": {"a": 5.499, "b": 10.254, "c": 5.875, "beta": 105.12}, "sites": [["Y", "2e", 0.2213, 0.25, 0.1896], ["Y", "4f", 0.3162, 0.0431, 0.699], ["Ge", "2e", 0.8064, 0.25, 0.5267], ["O", "2e", 0.4445, 0.25, 0.8979], ["O", "2e", 0.9318, 0.25, 0.8363], ["O", "4f", 0.007, 0.627, 0.5938], ["O", "4f", 0.2705, 0.0184, 0.0674], ["O", "4f", 0.4542, 0.6306, 0.539], ["H", "2e", 0.6254, 0.25, 0.9091], ["H", "4f", 0.1596, 0.5507, 0.0903]], "relaxed_in": "r²SCAN", "starting_structure": "a guess, made by putting other elements into another crystal's structure, and relaxing or resizing it with learned potentials"}, "ground_state": {"method": "r²SCAN", "program": "our DFT code", "energy_above_hull_meV_per_atom": 0, "magnetic_order": "none"}, "run_times": {"this_property": ["Our DFT code, r²SCAN single point with Bader charges (30 atoms, 126 k-points): 16 s on 16 vCPUs (Intel Xeon)."]}}